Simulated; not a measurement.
{"property": "nucleation of a metal on a surface: a small cluster, flat against heaped", "metal": "Mn", "atoms": 6, "substrate": "bare WC(0001), ending in W", "series": ["Mn clusters on bare WC(0001), ending in W, by the number of atoms", "Clusters of 6 atoms on bare WC(0001), ending in W, by the metal", "Clusters of 6 Mn atoms, by the substrate"], "slab": "The slab was cut from the bulk crystal, with 7 atomic layers, and W outermost on both sides. The lowest 3 are held at the bulk's places. Its cell has 84 atoms.", "method": "Plane-wave PAW DFT, with a dipole correction, a 3×3 k-mesh and 0.15 eV of Gaussian smearing, from which the energies are extrapolated to none. r²SCAN+rVV10 (cutoff 510 eV) chose the structures. RPBE (420 eV) and PBEsol (420 eV) relaxed those again wherever they give a value, with no wider search. All are on r²SCAN+rVV10's lattice. In the DFT code each final energy had a search for lower electronic states with collinear spins, which doesn't try every magnetic order. There is no spin–orbit, zero-point or thermal term, and no vibrations were calculated. The free atom is in each method's lowest state, which needn't be the real atom's.", "search": "The learned potentials PET-MAD-S v1.6.0 and PET-OMat-S v1.0.0 (with D3) and a third one relaxed 490 random, grown and altered starts, and any that split or came within 4.3 Å of its periodic image was dropped. r²SCAN+rVV10 at 450 eV on a 2×2 k-mesh shifted off Γ began to relax 22 of their low structures, and went on with 8, of which 2 had the full settings. A potential also chose some of the relaxations' steps, but every structure here ends on DFT's own forces (at most 0.06 eV/Å, or 0.08 in the other relaxed methods).", "definitions": "A cluster is heaped if an atom sits on top of others, or stands over 1.2 Å above one and clearly further from the slab, so an upright one counts. Any other is called flat, and can be tilted, puckered or even three-dimensional. Either may be a saddle. One under which a bond of the slab has parted counts apart, as reacted. Reactions, alloying and defects weren't searched for. But for their difference, the energies are of the lower of flat and heaped, and a positive binding is a gain.", "known_errors": "This method missed our own marks against measurements. In r²SCAN+rVV10, dimers' binding on metals had a median error of 47% (0.09 eV; always guessing the measured median gives 34%), too strong in 6 of 14, with the right sign in 10 of 11 changes over 0.1 eV. Lone atoms' binding, nearly all on metals, had a median error of 26% (0.53 eV; always guessing the measured median gives 15%), too strong in 21 of 26, with the right sign in 48 of 62 changes over 0.1 eV. Whether the flat cluster of six is the lower gave the observed wetting in 50 of 59 pairs, and wrongly said 'wets' in 9 and 'does not wet' in 0, while guessing that metals alone are wetted gets 50. No nitride, silica or passivated face was among these. A search of twice the effort from another seed, on 25 random pairs of this sort, ended over 0.1 eV lower for 8 of 129 structures and as much higher for 1 (by at most 1.2 eV, or 11% of that one's binding against free atoms). It found 6 forms that the first hadn't, and missed 3. With a denser mesh (and a metal one layer thicker) or a wider sheet, the binding per atom of 12 clusters of four against free atoms moved by at most 0.09 eV (2%). Heaped less flat moved by at most 0.11 eV (10% of its mean size), but for one case whose new search missed the lowest heap, by 2.0 eV.", "doubts": ["Some of these results are doubtful; see the notes after them."], "energies_eV": {"heaped less flat, for the whole cluster (positive if flat is lower)": {"r²SCAN+rVV10": 1.05, "RPBE": 0.77, "PBEsol": 1.05}, "binding per atom, against lone adatoms": {"r²SCAN+rVV10": 0.4, "RPBE": 0.4, "PBEsol": 0.47}, "binding of the last atom, against a lone adatom": {"r²SCAN+rVV10": 0.74, "RPBE": 0.57, "PBEsol": 0.78}, "binding per atom, against free atoms": {"r²SCAN+rVV10": 3.46, "RPBE": 2.97, "PBEsol": 3.96}, "binding against two clusters, of 4 and 2 atoms": {"r²SCAN+rVV10": 1.13, "RPBE": 1.03, "PBEsol": 1.26}, "binding against two clusters, of 3 and 3 atoms": {"r²SCAN+rVV10": 0.74, "RPBE": 0.51, "PBEsol": 0.79}}, "agreement_on_the_sign": {"heaped less flat, for the whole cluster (positive if flat is lower)": "all 3 methods agree", "binding per atom, against lone adatoms": "all 3 methods agree"}, "changes_of_form": ["Of the heaped structures that r²SCAN+rVV10 followed, 4 became flat. So the one that is given may be barely stable, or a saddle."], "structures_in_r²SCAN+rVV10": {"surface_cell_ang": [[10.07, 0.0], [-5.04, 8.72]], "flat": {"shape": "planar", "raised_atoms": 0, "distances_between_neighbours_ang": [2.74, 2.74, 2.75, 2.75, 2.78, 2.78, 2.79, 2.83, 2.83], "each_atom's_nearest_in_the_slab_ang": ["W 2.77, W 2.77, W 2.93", "W 2.65, W 2.65, W 2.96", "W 2.65, W 2.79, W 2.83", "W 2.72, W 2.80, W 2.93", "W 2.72, W 2.80, W 2.93", "W 2.65, W 2.79, W 2.83"], "heights_over_the_clean_slab's_highest_atom_but_H_ang": [2.29, 2.16, 2.19, 2.25, 2.25, 2.19], "largest_move_of_a_slab_atom_but_H_ang": 0.05, "bader_charge_e": 0.77, "atoms'_Hirshfeld_moments_muB": [4.4, 4.2, 4.3, -4.2, -4.2, 4.3], "moment_of_the_cell_muB": 8.0, "work_function_eV": 3.91, "binding_within_the_cluster_lifted_off_and_frozen_eV": 6.16, "binding_of_that_frozen_cluster_to_the_slab_eV": 14.61, "distance_to_its_periodic_image_ang": 5.2, "atoms_from_its_middle_ang": ["Mn 1.66 0.00 0.06", "Mn -3.17 0.00 -0.06", "Mn 1.56 2.78 -0.03", "Mn -0.80 1.39 0.03", "Mn -0.80 -1.39 0.03", "Mn 1.56 -2.78 -0.03"], "nearest_slab_atoms_ang": ["W -2.70 1.49 -2.20", "W -2.70 -1.49 -2.20", "W 2.37 -1.46 -2.18", "W 2.37 1.46 -2.19", "W -0.18 0.00 -2.22", "W -0.17 -2.95 -2.20", "W -0.17 2.95 -2.20", "W 2.35 -4.38 -2.23", "W 2.35 4.38 -2.23", "W -5.21 0.00 -2.21"]}, "heaped": {"shape": "three-dimensional", "raised_atoms": 1, "distances_between_neighbours_ang": [2.42, 2.69, 2.7, 2.73, 2.73, 2.78, 2.78, 2.89, 3.0, 3.01], "each_atom's_nearest_in_the_slab_ang": ["W 2.73, W 2.74, W 2.83", "W 2.73, W 2.74, W 2.82", "W 2.65, W 2.65, W 2.82", "W 4.13", "W 2.70, W 2.72, W 2.88", "W 2.71, W 2.72, W 2.89"], "heights_over_the_clean_slab's_highest_atom_but_H_ang": [2.2, 2.19, 2.12, 4.1, 2.22, 2.22], "largest_move_of_a_slab_atom_but_H_ang": 0.05, "bader_charge_e": 0.73, "atoms'_Hirshfeld_moments_muB": [4.2, 4.2, 3.8, -4.4, 4.3, 4.3], "moment_of_the_cell_muB": 16.0, "work_function_eV": 3.49, "binding_within_the_cluster_lifted_off_and_frozen_eV": 6.86, "binding_of_that_frozen_cluster_to_the_slab_eV": 12.86, "distance_to_its_periodic_image_ang": 5.2, "atoms_from_its_middle_ang": ["Mn -1.44 -1.45 -0.31", "Mn -1.44 1.45 -0.31", "Mn 1.19 0.00 -0.39", "Mn -0.20 0.01 1.59", "Mn 0.95 -2.77 -0.29", "Mn 0.95 2.76 -0.29"], "nearest_slab_atoms_ang": ["W 1.88 -1.47 -2.48", "W 1.88 1.47 -2.48", "W -0.68 2.94 -2.46", "W -0.68 -2.94 -2.46", "W -0.67 0.00 -2.51", "W -3.22 1.44 -2.51", "W -3.22 -1.44 -2.51", "W 1.85 -4.39 -2.50", "W 1.85 4.39 -2.50"]}}, "lone_adatom": {"binding_against_the_free_atom_eV": {"r²SCAN+rVV10": 3.06, "RPBE": 2.56, "PBEsol": 3.49}, "in_r²SCAN+rVV10": {"each_atom's_nearest_in_the_slab_ang": ["W 2.58, W 2.59"], "heights_over_the_clean_slab's_highest_atom_but_H_ang": [2.08], "largest_move_of_a_slab_atom_but_H_ang": 0.06, "bader_charge_e": 0.28, "atoms'_Hirshfeld_moments_muB": [4.2], "moment_of_the_cell_muB": 3.9, "work_function_eV": 4.15}}, "free_atom's_unpaired_electrons": {"r²SCAN+rVV10": 5.0, "RPBE": 5.0, "PBEsol": 5.0}, "clean_slab_in_r²SCAN+rVV10": {"work_function_eV": 5.18}, "other_runs": "Those of the lone adatom, the clean slab and the other references are in this pair's record of two atoms, and each smaller cluster's in its own.", "notes_on_the_results": {"doubts": ["With 6 Mn a learned potential gave a lower structure that came too near its periodic image, such as an endless chain, so a larger cell may hold a lower and longer shape."]}, "run_times": ["relaxations with a learned potential, and not DFT, 5 runs (90 atoms): 1 to 23 s each on one shared H100.", "search for a cluster's structures on the learned potential PET-MAD-S v1.6.0 (90 atoms): 472 s on 8 vCPUs (Intel Xeon).", "search for a cluster's structures on the learned potential PET-OMat-S v1.0.0 (90 atoms): 406 s on 8 vCPUs (Intel Xeon).", "r²SCAN+rVV10 points of a first look at a cluster, in the DFT code, 7 runs (90 atoms): 15 to 23 s each on one H100.", "r²SCAN+rVV10 points of a first look at a cluster (first steps chosen on PET-MAD-S v1.6.0, corrected to them), in the DFT code, 6 runs (90 atoms): 25 to 49 s each on one H100.", "r²SCAN+rVV10 points of a first look at a cluster (first steps chosen on PET-OMat-S v1.0.0, corrected to them), in the DFT code, 9 runs (90 atoms): 21 to 31 s each on one H100.", "r²SCAN+rVV10 points that relax a cluster (first steps chosen on PET-OMat-S v1.0.0, corrected to them), in the DFT code, 5 runs (90 atoms): 23 to 65 s each on one H100.", "r²SCAN+rVV10 points that relax a cluster (first steps chosen on PET-MAD-S v1.6.0, corrected to them), in the DFT code, 2 runs (90 atoms): 31 to 39 s each on one H100.", "r²SCAN+rVV10 points that relax a cluster, with the search for lower states (first steps chosen on PET-OMat-S v1.0.0, corrected to them), in the DFT code (90 atoms): 51 s on one H100.", "r²SCAN+rVV10 points that relax a cluster, with the search for lower states, in the DFT code (90 atoms): 98 s on one H100.", "RPBE points that relax a cluster, with the search for lower states (first steps chosen on PET-OMat-S v1.0.0, corrected to them), in the DFT code (90 atoms): 49 s on one H100.", "PBEsol points that relax a cluster, with the search for lower states (first steps chosen on PET-OMat-S v1.0.0, corrected to them), in the DFT code (90 atoms): 55 s on one H100.", "r²SCAN+rVV10 single points of a cluster lifted off its slab, with the search for lower states, in the DFT code, 2 runs (6 atoms): 22 to 23 s each on one H100.", "RPBE points that relax a cluster, with the search for lower states, in the DFT code (90 atoms): 34 s on one H100.", "PBEsol points that relax a cluster, with the search for lower states, in the DFT code (90 atoms): 44 s on one H100."]}